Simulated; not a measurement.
{"formula": "FrAuS2", "space_group": "Cmcm", "property": "effective masses", "method": {"name": "r²SCAN+rVV10 without spin–orbit coupling or phonons, as the bare bands' conductivity masses, averaged over each edge's carriers at 300 K", "program": "The DFT code and BoltzTraP2 26.3.1", "known_error": "In our tests against HSE06 with spin–orbit coupling, r²SCAN's mean masses were 8% off for the electrons of 12 semiconductors and 13% off for the holes of nine, which were mostly too light."}, "notes": ["A carrier's mass is the harmonic mean over directions.", "The distance to the next band is the least at one k-point, among the states within 0.1 eV of the edge.", "Coordinates of k are in the reciprocal axes of the conventional cell.", "The remaining notes are on the crystal's structure and ground state.", "Nearly all the compounds of Fr from which the hull is built are copies of like elements' compounds, so a missing competing phase is likelier than usual.", "The gap in r²SCAN+rVV10 is typically 20 to 30% too narrow, by our tests."], "values": {"electron_mass_mₑ": 0.76, "electron_masses_by_direction_mₑ": {"along c": 0.32, "along b": 2.5, "along a": 2.7}, "electron_density_of_states_mass_mₑ": 1.9, "effective_density_of_conduction_states_at_300_K_per_cm3": 6.4e+19, "conduction_bottom_at": "zone-boundary point k = (0, 1, 0.5)", "distance_to_the_next_conduction_band_eV": 0.0, "hole_mass_mₑ": 1.3, "hole_masses_by_direction_mₑ": {"along c": 0.54, "along a": 2.2, "along b": 11}, "hole_density_of_states_mass_mₑ": 3.3, "effective_density_of_valence_states_at_300_K_per_cm3": 1.5e+20, "valence_top_at": "near k = (0.42, 0, 0)", "distance_to_the_next_valence_band_eV": 0.02}, "structure": {"cell": {"a": 6.309, "b": 13.796, "c": 7.014}, "sites": [["Fr", "4c", 0, 0.1636, 0.25], ["Au", "4c", 0, 0.4983, 0.25], ["S", "8f", 0, 0.3861, 0.5024]], "relaxed_in": "r²SCAN+rVV10", "starting_structure": "a guess, made by putting other elements into another crystal's structure, with its cell estimated from like compounds, by learned potentials and a fit to DFT's volumes"}, "ground_state": {"method": "r²SCAN+rVV10", "program": "dft", "energy_above_hull_meV_per_atom": 39, "magnetic_order": "none"}, "notes_on_the_results": {"notes": ["Two bands meet at the conduction bottom, to within 5 meV."]}, "run_times": {"this_property": ["r²SCAN+rVV10 single point with band energies, 2 runs (8 atoms, 36 k-points): 27 s (bands at 1 k-point) and 40 s (bands at 40 k-points) on 4 vCPUs (Intel Xeon).", "r²SCAN+rVV10 single point with band energies, 5 runs (8 atoms, 36 k-points): from 29 s (bands at 235 k-points) to 46 s (bands at 255 k-points) on 16 vCPUs (Intel Xeon), summing to 2.9 min.", "BoltzTraP2, band interpolation and Boltzmann transport (8 atoms, 4 bands, 745 irreducible k-points): 12 s on 4 vCPUs (AMD EPYC).", "Together these used 52 vCPU-minutes."]}}